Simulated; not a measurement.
{"series": "Reactions with SiH2Cl2 in the gas: silylation, by its H–SiHCl2, at a precursor's N(CH3)2", "what_changes": "the precursor, which may be a fragment of one or the product of its earlier exchanges, and may never have been made", "about": "These values are gathered from the members' own records, and the series may have further members that aren't given here. A pair of members is compared in the methods that have both. The methods disagree on it if two put it in opposite orders, each by more than any stated margin, and it's otherwise too close to tell if one is within that margin. Signs are counted likewise. A percentage is null where the mean size is within the margin. Agreement between methods doesn't show that they're right.", "quantities": [{"quantity": "the reaction's enthalpy at 298 K, in kJ/mol", "methods_and_checks": ["Single points in def2-TZVPD in PySCF, on ωB97X-D3(BJ) structures (or in a few cases ωB97X-V's) that the learned potential OrbMol-v2 proposed, with harmonic thermal terms. Each is one reaction of free molecules in the gas, which was listed by rule, and the pair may react faster in another way. Against measurements on small molecules, ωB97M-V missed three of our five marks. Its reaction enthalpies are off by 7 kJ/mol on average (8%) in 27 cases with no transition metal, which passed, and by 20 (24%) in 14 with one, which missed. Its 16 rates of abstraction are off threefold on average, which passed. Its 12 other rates are off twentyfold, and their changes between like cases by 106%, which missed. The worst are its only two of transition metals: Ti(NMe2)4 with NH3 is ten million times too slow, for no known reason, and Fe(CO)4 with H2, which changes spin, 20,000 times too fast. Its 20 activation energies are off by 7 kJ/mol (42%), which missed. In that order CCSD(T), which lacks that Ti case, is off by 6%, 16%, elevenfold, eightfold and 21%. Four more cases have no calculated rate. Nearly all the rates are of silanes and germanes, and none is of Mo, W, Ru, Rh or Ir, nor of an exchange between centres, a silylation, an addition to an oxo or a transfer of O."], "members": [{"member": "Hf(N(CH3)2)4 + SiH2Cl2 → Hf(N(CH3)2)3(SiHCl2) + HN(CH3)2", "note": "Its own record has doubts.", "ωB97M-V": 63.3, "PW6B95-D3(BJ)": 52.4, "PBE0-D3(BJ)": 50.1, "r²SCAN-D4": 61.9}, {"member": "Mo((CH3)3CN)2(N(CH3)2)2 + SiH2Cl2 → Mo((CH3)3CN)2(N(CH3)2)(SiHCl2) + HN(CH3)2", "note": "Its own record has doubts.", "ωB97M-V": 0.4, "PW6B95-D3(BJ)": -0.6, "PBE0-D3(BJ)": -1.4, "r²SCAN-D4": 15.5}, {"member": "Mo(N(CH3)2)4 + SiH2Cl2 → Mo(N(CH3)2)3(SiHCl2) + HN(CH3)2", "note": "Its own record has doubts.", "ωB97M-V": 27.5, "PW6B95-D3(BJ)": 15.6, "PBE0-D3(BJ)": 12.2, "r²SCAN-D4": 17.0}, {"member": "Nb((CH3)3CN)(N(CH3)2)3 + SiH2Cl2 → Nb((CH3)3CN)(N(CH3)2)2(SiHCl2) + HN(CH3)2", "note": "Its own record has doubts.", "ωB97M-V": 45.5, "PW6B95-D3(BJ)": 39.0, "PBE0-D3(BJ)": 33.7, "r²SCAN-D4": 48.6}, {"member": "Nb(N(CH3)2)5 + SiH2Cl2 → Nb(N(CH3)2)4(SiHCl2) + HN(CH3)2", "ωB97M-V": 29.3, "PW6B95-D3(BJ)": 23.6, "PBE0-D3(BJ)": 17.0, "r²SCAN-D4": 35.0}, {"member": "SiH3N(CH3)2 + SiH2Cl2 → SiH3SiHCl2 + HN(CH3)2", "ωB97M-V": 53.4, "PW6B95-D3(BJ)": 44.6, "PBE0-D3(BJ)": 36.1, "r²SCAN-D4": 44.2}, {"member": "Ta((CH3)3CN)(N(CH3)2)3 + SiH2Cl2 → Ta((CH3)3CN)(N(CH3)2)2(SiHCl2) + HN(CH3)2", "ωB97M-V": 57.5, "PW6B95-D3(BJ)": 50.6, "PBE0-D3(BJ)": 43.9, "r²SCAN-D4": 57.0}, {"member": "Ta(N(CH3)2)5 + SiH2Cl2 → Ta(N(CH3)2)4(SiHCl2) + HN(CH3)2", "ωB97M-V": 43.8, "PW6B95-D3(BJ)": 35.6, "PBE0-D3(BJ)": 29.3, "r²SCAN-D4": 45.3}, {"member": "Ti(N(CH3)2)4 + SiH2Cl2 → Ti(N(CH3)2)3(SiHCl2) + HN(CH3)2", "note": "Its own record has doubts.", "ωB97M-V": 53.7, "PW6B95-D3(BJ)": 45.3, "PBE0-D3(BJ)": 44.2, "r²SCAN-D4": 58.7}], "agreement": {"margin": 4.0, "all methods": {"on_each_member's_sign": {"agree": 8, "disagree": 0, "too_close_to_tell": 1}, "on_each_pair's_order": {"agree": 27, "disagree": 1, "too_close_to_tell": 8}}, "PW6B95-D3(BJ) against ωB97M-V": {"on_each_member's_sign": {"agree": 8, "disagree": 0, "too_close_to_tell": 1}, "on_each_pair's_order": {"agree": 31, "disagree": 0, "too_close_to_tell": 5}, "mean_difference": -7.59, "mean_absolute_difference_as_percent_of_the_mean_size": 18.2, "mean_absolute_difference_in_changes_between_members_as_percent_of_their_mean_size": 16.3}, "PBE0-D3(BJ) against ωB97M-V": {"on_each_member's_sign": {"agree": 8, "disagree": 0, "too_close_to_tell": 1}, "on_each_pair's_order": {"agree": 31, "disagree": 0, "too_close_to_tell": 5}, "mean_difference": -12.1, "mean_absolute_difference_as_percent_of_the_mean_size": 29.2, "mean_absolute_difference_in_changes_between_members_as_percent_of_their_mean_size": 21.5}, "r²SCAN-D4 against ωB97M-V": {"on_each_member's_sign": {"agree": 8, "disagree": 0, "too_close_to_tell": 1}, "on_each_pair's_order": {"agree": 28, "disagree": 1, "too_close_to_tell": 7}, "mean_difference": 0.978, "mean_absolute_difference_as_percent_of_the_mean_size": 13.9, "mean_absolute_difference_in_changes_between_members_as_percent_of_their_mean_size": 40.9}}}, {"quantity": "the enthalpy of the fastest path's highest saddle over the free reactants at 298 K, in kJ/mol", "methods_and_checks": ["Single points in def2-TZVPD in PySCF, on ωB97X-D3(BJ) structures (or in a few cases ωB97X-V's) that the learned potential OrbMol-v2 proposed, with harmonic thermal terms. Each is one reaction of free molecules in the gas, which was listed by rule, and the pair may react faster in another way. Against measurements on small molecules, ωB97M-V missed three of our five marks. Its reaction enthalpies are off by 7 kJ/mol on average (8%) in 27 cases with no transition metal, which passed, and by 20 (24%) in 14 with one, which missed. Its 16 rates of abstraction are off threefold on average, which passed. Its 12 other rates are off twentyfold, and their changes between like cases by 106%, which missed. The worst are its only two of transition metals: Ti(NMe2)4 with NH3 is ten million times too slow, for no known reason, and Fe(CO)4 with H2, which changes spin, 20,000 times too fast. Its 20 activation energies are off by 7 kJ/mol (42%), which missed. In that order CCSD(T), which lacks that Ti case, is off by 6%, 16%, elevenfold, eightfold and 21%. Four more cases have no calculated rate. Nearly all the rates are of silanes and germanes, and none is of Mo, W, Ru, Rh or Ir, nor of an exchange between centres, a silylation, an addition to an oxo or a transfer of O."], "members": [{"member": "Hf(N(CH3)2)4 + SiH2Cl2 → Hf(N(CH3)2)3(SiHCl2) + HN(CH3)2", "note": "Its own record has doubts.", "ωB97M-V": 66.0, "PW6B95-D3(BJ)": 58.8, "PBE0-D3(BJ)": 46.6, "r²SCAN-D4": 52.5}, {"member": "Mo(N(CH3)2)4 + SiH2Cl2 → Mo(N(CH3)2)3(SiHCl2) + HN(CH3)2", "note": "Its own record has doubts.", "ωB97M-V": 92.6, "PW6B95-D3(BJ)": 85.4, "PBE0-D3(BJ)": 82.1, "r²SCAN-D4": 97.1}, {"member": "Nb(N(CH3)2)5 + SiH2Cl2 → Nb(N(CH3)2)4(SiHCl2) + HN(CH3)2", "ωB97M-V": 55.9, "PW6B95-D3(BJ)": 54.3, "PBE0-D3(BJ)": 43.7, "r²SCAN-D4": 64.2}, {"member": "SiH3N(CH3)2 + SiH2Cl2 → SiH3SiHCl2 + HN(CH3)2", "ωB97M-V": 134.1, "PW6B95-D3(BJ)": 131.6, "PBE0-D3(BJ)": 120.5, "r²SCAN-D4": 132.8}, {"member": "Ta((CH3)3CN)(N(CH3)2)3 + SiH2Cl2 → Ta((CH3)3CN)(N(CH3)2)2(SiHCl2) + HN(CH3)2", "ωB97M-V": 88.2, "PW6B95-D3(BJ)": 80.8, "PBE0-D3(BJ)": 69.8, "r²SCAN-D4": 77.4}, {"member": "Ta(N(CH3)2)5 + SiH2Cl2 → Ta(N(CH3)2)4(SiHCl2) + HN(CH3)2", "ωB97M-V": 78.5, "PW6B95-D3(BJ)": 65.9, "PBE0-D3(BJ)": 74.4, "r²SCAN-D4": 89.1}, {"member": "Ti(N(CH3)2)4 + SiH2Cl2 → Ti(N(CH3)2)3(SiHCl2) + HN(CH3)2", "note": "Its own record has doubts.", "ωB97M-V": 65.6, "PW6B95-D3(BJ)": 56.8, "PBE0-D3(BJ)": 62.0, "r²SCAN-D4": 77.0}], "agreement": {"margin": 4.0, "all methods": {"on_each_member's_sign": {"agree": 7, "disagree": 0}, "on_each_pair's_order": {"agree": 16, "disagree": 2, "too_close_to_tell": 3}}, "PW6B95-D3(BJ) against ωB97M-V": {"on_each_member's_sign": {"agree": 7, "disagree": 0}, "on_each_pair's_order": {"agree": 19, "disagree": 0, "too_close_to_tell": 2}, "mean_difference": -6.76, "mean_absolute_difference_as_percent_of_the_mean_size": 8.1, "mean_absolute_difference_in_changes_between_members_as_percent_of_their_mean_size": 14.7}, "PBE0-D3(BJ) against ωB97M-V": {"on_each_member's_sign": {"agree": 7, "disagree": 0}, "on_each_pair's_order": {"agree": 18, "disagree": 1, "too_close_to_tell": 2}, "mean_difference": -11.7, "mean_absolute_difference_as_percent_of_the_mean_size": 14.1, "mean_absolute_difference_in_changes_between_members_as_percent_of_their_mean_size": 25.5}, "r²SCAN-D4 against ωB97M-V": {"on_each_member's_sign": {"agree": 7, "disagree": 0}, "on_each_pair's_order": {"agree": 17, "disagree": 2, "too_close_to_tell": 2}, "mean_difference": 1.31, "mean_absolute_difference_as_percent_of_the_mean_size": 10.4, "mean_absolute_difference_in_changes_between_members_as_percent_of_their_mean_size": 40.9}}}]}